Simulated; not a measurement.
{"property": "how strain changes a point defect's energies", "host": "monoclinic HfO2", "formula": "HfO2", "defect": "C on a site of O", "symbol": "C_O", "method": "Plane-wave PAW DFT, in a supercell of 144 sites with one k-point away from Γ, Gaussian smearing of 0.01 eV and no symmetry, at 0 K and without vibrations, dispersion or spin–orbit coupling. Each charge starts from its own lowest site, structure and spin, which a search of many sites, rebonded shapes and random moves had found in r²SCAN and HSE06, without strain and with an older build. HSE06 relaxed the atoms to 0.005 eV/Å without strain, and to 0.01 at each strain of the series. DD-r²SCAN and r²SCAN each moved the atoms again, without strain. Each method has its own lattice and elastic constants, and its cutoff's middle is 510 eV in HSE06, 570 eV in DD-r²SCAN and 570 eV in r²SCAN. DD-r²SCAN is a dielectric-dependent global hybrid on r²SCAN, whose 22.0% of exact exchange is the inverse of r²SCAN's optical permittivity. Each relaxed cell was searched for lower electronic states, with an open shell's net spin held. A strained one starts from the unstrained structure and magnetic order, so another form may come lower under strain. Dipoles come from the stress less the perfect supercell's, averaged over the defect's own symmetry. Charged formation energies have Kumagai and Oba's correction, with r²SCAN's static permittivity and its slope in the strain. Their dipoles take the band edge's own slope, in place of the program's estimated offset.", "known_error": "Against measurements, and as a share of their mean size, HSE06 missed the volumes of 12 dopants in Si, Ge, GaAs and diamond by 20% on average, the pressure shifts of 16 levels in Si, Ge, GaAs and InP by 19%, and the traceless dipoles of 6 defects in Si and diamond by 26%, with every clear sign right. Most of those levels' shifts are largely the band's own. No other host was checked, and so no oxide or nitride.", "definitions": "Strain and stress are positive in tension. The conventional cell's a lies along x and its b in the plane of x and y, and tensors are listed as xx, yy, zz, yz, xz and xy. The elastic dipole is minus the formation energy's slope in the strain, with the atoms' chemical potentials fixed. The relaxation volume is that energy's slope in the pressure, where 1 Å³ is 6.24 meV/GPa. It's the crystal's change of volume at a fixed number of sites. An atom's listed neighbours are only its nearest, and may leave out bonds that are over about a tenth longer. A charged defect's values depend on where its electrons go, and have the Fermi level tied to the valence band's top unless they name the conduction band. Where a strain splits either edge, dipoles and slopes take its mean, while the series takes the highest valence state and the lowest conduction one. Under biaxial strain the crystal is a film on the named plane with a free face, and under uniaxial stress a bar along the named direction with free sides, both by linear elasticity. The values hold only for the printed form and its copies under the host's symmetry. Any form on an unlike site or along an unlike bond wasn't strained, though it can lie close in energy and have slopes of the other sign.", "notes": ["By the search it can also take the charge +4 and +6, at which it wasn't strained.", "All the methods share a supercell and k-point that needn't have the host's symmetry. Where an unpaired electron has nearly equal orbitals to choose from, that can pick one or turn the dipole."], "host_crystal": {"space_group": "P2_1/c", "a_b_c_Å": {"HSE06": [5.127, 5.174, 5.302], "DD-r²SCAN": [5.102, 5.164, 5.274], "r²SCAN": [5.113, 5.182, 5.295]}, "β_in_HSE06_degrees": 99.6, "volume_per_atom_Å3": {"HSE06": 11.56, "DD-r²SCAN": 11.42, "r²SCAN": 11.53}, "bulk_modulus_GPa": {"HSE06": 209, "DD-r²SCAN": 202, "r²SCAN": 195}, "elastic_constants_in_HSE06_GPa": {"C11": 358, "C12": 180, "C13": 107, "C15": 45, "C22": 421, "C23": 174, "C25": -9, "C33": 305, "C35": 2, "C44": 97, "C46": -11, "C55": 101, "C66": 141}, "band_gap_eV": {"HSE06": 5.72, "DD-r²SCAN": 6.59, "r²SCAN": 4.59}, "gap_under_pressure_meV_per_GPa": {"HSE06": 0.4, "DD-r²SCAN": 7.8, "r²SCAN": 5.4}, "dipole_to_add_per_unit_charge_for_the_conduction_band_in_HSE06_eV": [0.9, 1.7, -2.1, 0.0, -2.7, 0.0]}, "states": [{"charge": 3, "net_spin_μB": 1, "structure_in_HSE06": {"point_group_within_0.04_Å": "1", "in_words": "One C lies between the sites, with 2 O at 1.38 to 1.39 Å and 1 Hf at 2.31 Å. A site of O, which in the perfect crystal has 3 neighbours at a mean 2.08 Å, is empty, with 3 Hf at 2.15 to 2.23 Å from its middle. The host's other largest moves are O by 0.95 Å and O by 0.84 Å. The largest moments, in μB, are 0.42 on C, 0.12 on O, 0.12 on Hf and 0.11 on O.", "nearest_atoms_Å": ["C -0.24 -0.42 0.15", "O -0.41 -1.59 -0.57", "O -0.18 -0.57 1.52", "Hf -1.57 1.54 -0.47", "Hf 1.08 1.22 1.72", "Hf 1.69 -1.09 -0.93"]}, "Bader_charges_and_volumes_in_HSE06": "C +0.50 e and 8.7 Å³; the perfect host's Hf +2.77 e and 9.8 Å³; the perfect host's O -1.39 e and 12.5 Å³", "elastic_dipole_eV": {"HSE06": [-1.1, 6.3, 0.4, -3.8, 3.8, 0.7], "DD-r²SCAN": [-2.8, 6.0, -3.2, -3.7, 4.3, 0.5], "r²SCAN": [-1.8, 6.0, -2.2, -3.4, 4.0, 0.6]}, "relaxation_volume_Å3": {"HSE06": -0.1, "DD-r²SCAN": -2.9, "r²SCAN": -2.0}, "relaxation_volume_with_the_Fermi_level_at_the_conduction_band_Å3": {"HSE06": 0.1, "DD-r²SCAN": 0.8, "r²SCAN": 0.6}, "slopes_of_the_formation_energy": {"meV_per_%_of_biaxial_strain": {"(0 0 1)": {"HSE06": -35, "DD-r²SCAN": -50, "r²SCAN": -51}}, "meV_per_%_of_strain_under_uniaxial_stress": {"[1 0 0]": {"HSE06": 55, "DD-r²SCAN": 72, "r²SCAN": 59}}}}, {"charge": 1, "net_spin_μB": 1, "structure_in_HSE06": {"point_group_within_0.04_Å": "1", "in_words": "One C has 1 O at 1.46 Å and 2 Hf at 2.14 to 2.20 Å, and lies 0.85 Å from a site of O, which in the perfect crystal has 3 neighbours at a mean 2.08 Å. The host's other largest moves are O by 0.59 Å. The largest moments, in μB, are 0.57 on C.", "nearest_atoms_Å": ["C 0.00 0.00 0.00", "O -0.17 -0.53 1.35", "Hf -1.31 -1.68 -0.17", "Hf 1.85 1.10 -0.47"]}, "Bader_charges_and_volumes_in_HSE06": "C -0.57 e and 13.1 Å³", "elastic_dipole_eV": {"HSE06": [5.5, 5.4, 1.4, 1.8, 3.1, 3.1], "DD-r²SCAN": [5.5, 5.9, 1.4, 2.0, 3.2, 3.1], "r²SCAN": [5.5, 5.7, 1.6, 1.8, 3.0, 2.8]}, "relaxation_volume_Å3": {"HSE06": 2.3, "DD-r²SCAN": 2.0, "r²SCAN": 2.3}, "relaxation_volume_with_the_Fermi_level_at_the_conduction_band_Å3": {"HSE06": 2.4, "DD-r²SCAN": 3.3, "r²SCAN": 3.2}, "slopes_of_the_formation_energy": {"meV_per_%_of_biaxial_strain": {"(0 0 1)": {"HSE06": -85, "DD-r²SCAN": -91, "r²SCAN": -87}}, "meV_per_%_of_strain_under_uniaxial_stress": {"[1 0 0]": {"HSE06": -18, "DD-r²SCAN": -14, "r²SCAN": -16}}}}, {"charge": -2, "net_spin_μB": 0, "structure_in_HSE06": {"point_group_within_0.1_Å": "1", "in_words": "One C has 4 Hf at 2.10 to 2.15 Å, and lies on a site of O, which in the perfect crystal has 4 neighbours at a mean 2.20 Å.", "nearest_atoms_Å": ["C 0.00 0.00 0.00", "Hf 0.61 1.42 1.41", "Hf -1.53 -1.07 0.97", "Hf 1.03 -1.48 -1.12", "Hf -1.09 1.00 -1.56"]}, "Bader_charges_and_volumes_in_HSE06": "C -1.98 e and 14.9 Å³", "elastic_dipole_eV": {"HSE06": [15.4, 6.3, 6.2, 0.7, -1.2, -0.5], "DD-r²SCAN": [17.4, 6.4, 9.6, 0.7, -1.7, -0.5], "r²SCAN": [16.2, 6.0, 8.4, 0.6, -1.4, -0.6]}, "relaxation_volume_Å3": {"HSE06": 7.8, "DD-r²SCAN": 10.4, "r²SCAN": 9.7}, "relaxation_volume_with_the_Fermi_level_at_the_conduction_band_Å3": {"HSE06": 7.6, "DD-r²SCAN": 7.9, "r²SCAN": 8.0}, "slopes_of_the_formation_energy": {"meV_per_%_of_biaxial_strain": {"(0 0 1)": {"HSE06": -164, "DD-r²SCAN": -151, "r²SCAN": -146}}, "meV_per_%_of_strain_under_uniaxial_stress": {"[1 0 0]": {"HSE06": -128, "DD-r²SCAN": -150, "r²SCAN": -139}}}}], "levels": [{"transition": "(+3/+1)", "above_the_valence_band_eV": {"HSE06": 2.88, "DD-r²SCAN": 3.27, "r²SCAN": 2.06}, "growth_of_its_distance_from_the_valence_band_meV_per_GPa": {"HSE06": 8, "DD-r²SCAN": 15, "r²SCAN": 13}, "growth_of_its_distance_from_the_conduction_band_meV_per_GPa": {"HSE06": -7, "DD-r²SCAN": -8, "r²SCAN": -8}}, {"transition": "(+1/-2)", "notes": ["These charges' lowest forms are different centres, on unlike sites. So this level and its shifts hold only if the defect can move from one to the other."], "above_the_valence_band_eV": {"HSE06": 2.98, "DD-r²SCAN": 3.46, "r²SCAN": 2.19}, "growth_of_its_distance_from_the_valence_band_meV_per_GPa": {"HSE06": 11, "DD-r²SCAN": 17, "r²SCAN": 15}, "growth_of_its_distance_from_the_conduction_band_meV_per_GPa": {"HSE06": -11, "DD-r²SCAN": -10, "r²SCAN": -10}}], "agreement_of_the_methods": "Each of the defect's volumes and slopes has 3 methods. Of the 16 that aren't close to zero, they agree on every sign, and their range is a median 22% of the largest size. They agree on the order of the charges' volumes.", "series_in_HSE06": {"hydrostatic_pressure": {"volume_change_%": [-1.5, 0.0, 1.5], "pressure_GPa": [3.05, 0.0, -3.16], "band_gap_eV": [5.732, 5.718, 5.723], "charge_+3": {"change_in_formation_energy_meV": [-25, 0, -31], "the_same_at_the_conduction_band_meV": [16, 0, -16], "mean_distance_from_C_to_its_2_nearest_O_Å": [1.384, 1.385, 1.385]}, "charge_+1": {"change_in_formation_energy_meV": [44, 0, -48], "the_same_at_the_conduction_band_meV": [58, 0, -43], "mean_distance_from_C_to_its_1_nearest_O_Å": [1.455, 1.458, 1.461]}, "charge_-2": {"change_in_formation_energy_meV": [180, 0, -136], "mean_distance_from_C_to_its_4_nearest_Hf_Å": [2.109, 2.118, 2.127]}, "(+3/+1)_above_the_valence_band_eV": [2.917, 2.882, 2.874], "(+1/-2)_between_different_centres_above_the_valence_band_eV": [3.02, 2.975, 2.946]}, "biaxial_strain_on_(0 0 1)": {"strain_%": [-2.0, -1.0, 0.0, 1.0, 2.0], "stress_GPa": [-8.91, -4.41, 0.0, 4.24, 8.28], "volume_change_per_unit_strain": 1.08, "band_gap_eV": [5.882, 5.782, 5.718, 5.67, 5.63], "rise_of_the_valence_top_beyond_its_mean_slope_meV": [-37, -8, 0, -7, -28], "charge_+3": {"change_in_formation_energy_meV": [-54, 7, 0, -68, -192], "the_same_at_the_conduction_band_meV": [437, 198, 0, -213, -456], "mean_distance_from_C_to_its_2_nearest_O_Å": [1.381, 1.383, 1.385, 1.386, 1.386]}, "charge_+1": {"change_in_formation_energy_meV": [127, 75, 0, -95, -209], "the_same_at_the_conduction_band_meV": [291, 139, 0, -144, -297], "mean_distance_from_C_to_its_1_nearest_O_Å": [1.455, 1.456, 1.458, 1.459, 1.46]}, "charge_-2": {"change_in_formation_energy_meV": [387, 176, 0, -152, -280], "mean_distance_from_C_to_its_4_nearest_Hf_Å": [2.108, 2.113, 2.118, 2.123, 2.128]}, "(+3/+1)_above_the_valence_band_eV": [2.973, 2.916, 2.882, 2.868, 2.873], "(+1/-2)_between_different_centres_above_the_valence_band_eV": [3.062, 3.009, 2.975, 2.957, 2.952]}, "uniaxial_stress_along_[1 0 0]": {"strain_%": [-1.0, 0.0, 1.0], "stress_GPa": [-2.48, 0.0, 2.59], "volume_change_per_unit_strain": 0.49, "band_gap_eV": [5.737, 5.718, 5.7], "charge_+3": {"change_in_formation_energy_meV": [-57, 0, 43], "the_same_at_the_conduction_band_meV": [-1, 0, -12], "mean_distance_from_C_to_its_2_nearest_O_Å": [1.385, 1.385, 1.385]}, "charge_+1": {"change_in_formation_energy_meV": [14, 0, -23], "the_same_at_the_conduction_band_meV": [33, 0, -41], "mean_distance_from_C_to_its_1_nearest_O_Å": [1.455, 1.458, 1.461]}, "charge_-2": {"change_in_formation_energy_meV": [133, 0, -126], "mean_distance_from_C_to_its_4_nearest_Hf_Å": [2.117, 2.118, 2.119]}, "(+3/+1)_above_the_valence_band_eV": [2.917, 2.882, 2.849], "(+1/-2)_between_different_centres_above_the_valence_band_eV": [3.015, 2.975, 2.941]}}, "run_times": ["HSE06 relaxation and search for lower states of the perfect supercell, in the DFT code (144 atoms): 42 s on one H200.", "HSE06 relaxation and search for lower states, in the DFT code (144 atoms): 41 s on one H100.", "HSE06 relaxations and searches for lower states under strain of the perfect supercell, in the DFT code, 2 runs (144 atoms): 76 to 92 s each on one H200.", "HSE06 relaxations and searches for lower states under strain of the perfect supercell, in the DFT code (144 atoms): 138 s on one H100.", "HSE06 relaxations and searches for lower states under strain, in the DFT code, 3 runs (144 atoms): 260 to 306 s each on one H200.", "HSE06 relaxation and search for lower states, in the DFT code, 2 runs (144 atoms): 42 to 57 s each on one H200.", "DD-r²SCAN relaxation and search for lower states of the perfect supercell, in the DFT code (144 atoms): 56 s on one H200.", "DD-r²SCAN relaxation and search for lower states, in the DFT code, 2 runs (144 atoms): 58 to 66 s each on one H100.", "DD-r²SCAN relaxation and search for lower states, in the DFT code (144 atoms): 61 s on one H200.", "r²SCAN relaxation and search for lower states of the perfect supercell, in the DFT code (144 atoms): 178 s on 16 vCPUs (AMD EPYC).", "r²SCAN relaxation and search for lower states, in the DFT code, 3 runs (144 atoms): 159 to 349 s each on 16 vCPUs (AMD EPYC)."]}